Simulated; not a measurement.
{"formula": "Ta12O29", "space_group": "C2/m", "property": "plasma frequency and Fermi velocity", "method": {"name": "r²SCAN", "program": "The DFT code and BoltzTraP2 26.3.1", "known_error": "In our tests on 28 metals, its plasma frequencies missed the measured ones by 13% in the median and were mostly too high, most of all in the magnets Fe and FeSn, at 1.7 and 2.6 times the measured."}, "notes": ["BoltzTraP2 interpolated the bands from 5952 irreducible k-points. The sums over the Fermi surface are at 300 K, without spin–orbit coupling. The plasma frequency is Drude's, unscreened. All electrons are taken to have one mean free path λ, which isn't calculated. Correlations that make electrons heavier are left out."], "values": {"plasma_frequency_eV": 1.31, "rms_fermi_velocity_1e5_m_per_s": 1.98, "resistivity_times_mean_free_path_1e-16_ohm_m2": 65.1, "lowest_plasma_frequency_eV": 0.75, "highest_plasma_frequency_eV": 1.85, "resistivity_times_mean_free_path_along_best_axis_1e-16_ohm_m2": 39.8, "resistivity_times_mean_free_path_along_worst_axis_1e-16_ohm_m2": 129}, "structure": {"cell": {"a": 20.686, "b": 3.841, "c": 15.647, "beta": 113.09}, "sites": [["Ta", "4i", 0.0391, 0, 0.1318], ["Ta", "4i", 0.0677, 0, 0.6], ["Ta", "4i", 0.12, 0, 0.4034], ["Ta", "4i", 0.1452, 0, 0.8699], ["Ta", "4i", 0.2243, 0, 0.1344], ["Ta", "4i", 0.3037, 0, 0.4024], ["O", "2a", 0, 0, 0], ["O", "4i", 0.0316, 0, 0.4387], ["O", "4i", 0.0556, 0, 0.8648], ["O", "4i", 0.0766, 0, 0.2808], ["O", "4i", 0.1019, 0, 0.7246], ["O", "4i", 0.1383, 0, 0.1421], ["O", "4i", 0.1655, 0, 0.5709], ["O", "4i", 0.1894, 0, 0.0016], ["O", "4i", 0.2184, 0, 0.416], ["O", "4i", 0.249, 0, 0.8593], ["O", "4i", 0.2724, 0, 0.2768], ["O", "4i", 0.333, 0, 0.1385], ["O", "4i", 0.3667, 0, 0.5564], ["O", "4i", 0.4152, 0, 0.4156], ["O", "4i", 0.4557, 0, 0.854]], "relaxed_in": "r²SCAN", "starting_structure": "a guess, made by putting other elements into another crystal's structure, and relaxing or resizing it with learned potentials"}, "ground_state": {"method": "r²SCAN", "program": "dft", "energy_above_hull_meV_per_atom": 19, "magnetic_order": "none"}, "notes_on_the_results": {"notes": ["The plasma frequency is 1.85 eV along b, 1.08 at 4° from a and 0.75 at 4° from the normal to the ab plane, with a root mean square of 1.31.", "The resistivity times λ is 39.8 × 10⁻¹⁶ Ω m² along b, 75.8 along a and 129 normal to the ab plane, with a harmonic mean of 65.1.", "The remaining notes are on the crystal's structure and ground state.", "The ground state's Fermi level lies about 0.8 eV above a gap of about 2.5 eV, with 2 electrons between them for every 41 atoms."]}, "run_times": {"this_property": ["r²SCAN single point with band energies, 15 runs (41 atoms, 90 k-points): from 28 s (bands at 43 k-points) to 5.2 min (bands at 1,488 k-points) on 16 vCPUs (AMD EPYC), summing to 39 min.", "BoltzTraP2, band interpolation and Boltzmann transport, 5 runs (41 atoms, 6 bands): from 2 s (43 irreducible k-points) to 19 s (1,986 irreducible k-points) on 4 vCPUs (AMD EPYC), summing to 29 s.", "BoltzTraP2, band interpolation and Boltzmann transport (41 atoms, 6 bands, 5,952 irreducible k-points): 92 s on 32 vCPUs (AMD EPYC).", "Together these used 11 vCPU-hours."]}}